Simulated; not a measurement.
{"property": "the segregation of a surface solute to a step, and its effect on the step's energy", "crystal": "bcc Mo", "terrace": "(110)", "step": "the step along [1-11]", "guest": "Si", "series": ["Solutes at the step along [1-11] on Mo(110), by the guest", "Si as a solute at steps, by the surface and its step"], "method": "Plane-wave PAW DFT in VASP 6.6.1, in r²SCAN+rVV10, PBEsol and RPBE, with the datasets Si and Mo_pv (made for PBE), a cutoff of 400 eV and 0.3 eV of first-order Methfessel–Paxton smearing, from which the energies are extrapolated to none. In rVV10, b is 11.95. PBEsol relaxed the atoms, keeping their symmetry, until no force passed 0.018 eV/Å, with rough real-space projectors and 8 k-points in the whole zone. Each method's energy is a single point on that structure, stretched to the method's own bulk lattice, on 18 k-points in PBEsol and as dense a mesh in the others. The runs have no spin. There is no spin–orbit, zero-point or thermal term. No reconstruction was tried, though some real faces and edges have one. The slab is a (5 4 -1) vicinal face of 69 atoms, about 5 layers thick with its lowest 33 atoms held, whose terraces are 11.5 Å wide. It has one guest in each 8.1 Å along the steps. All sites share that cell and k-mesh, and the single points have a dipole correction.", "definitions": "The guest took the place of one Mo atom in the top layer: in the terrace's middle, in the step's edge, or in its foot, which is the lower terrace's first bare row. It was also added against the step, where the next row would begin, and in each sort of hollow in the terrace's middle. Those slabs have one more Mo atom, which is counted at the bulk metal's energy, as if it came from a kink. Deeper sites, kinks and pairs of guests weren't tried, and any of them may lie lower. The binding is the lowest energy in the terrace's middle less the lowest at the step, so a positive one means that the guest gathers at steps. The ratio of occupancies is the Boltzmann factor of that alone, for dilute guests in equilibrium. The change in the step's energy is for moving one guest from the terraces to each 8.1 Å of step. Distances are PBEsol's, with the edge and the terrace's plane taken at the unrelaxed sites, and neighbours' coordinates are along the step, across it towards the lower terrace, and up from the terrace. A change in the work function is from the clean slab's, is converged only to about 0.04 eV, and is left out where a run's density hadn't settled enough for that.", "known_errors": "This method missed our check against 30 observations of whether a guest gathers at steps, which asked it to beat always guessing steps. The sign of r²SCAN+rVV10's binding was right in 27 of the 29 that it was run on, and PBEsol's and RPBE's in 28 of 30, exactly as many as by that guess. Every wrong sign was that of a binding within about 0.06 eV of zero, and r²SCAN+rVV10's for Fe in Pt compared unlike magnetic states. The test is weak: only two of the observed guests stay on terraces, several were seen as rows and not as single atoms, and it doesn't test the binding's size. Those counts are for our usual k-mesh. On a denser one, r²SCAN+rVV10's binding of S on Cu(100) goes from just under zero to 0.02 eV, which makes that sign wrong too. The cell's size is the largest numerical error that we found. In PBEsol tests of guests on Cu, Mo and Ru, terraces about 1.5 times as wide moved the binding by 0.01 to 0.12 eV, which is 5 to 40% of those over 0.1 eV. From five to seven layers, that of Cu in Mo ranged from 0.30 to 0.35 eV. From five to eight, that of In in Cu fell from 0.13 to 0.09 eV, though on a denser k-mesh only from 0.11 to 0.10. Denser meshes moved four guests' bindings by at most 0.02 eV (17%), but that of S on a thinner slab of Cu(100) from 0.03 to 0.06 eV. For 40 guests on Cu and Ag that we chose for their sensitivity to the mesh, one 1.4 times as dense each way as our usual one moved the bindings by a median of 0.03 eV and by at most 0.05 eV, and those over 0.1 eV by 4 to 30%. On Al, a mesh 1.7 times as dense each way as our usual one moved them by up to 0.05 eV, which took that of Ag from 0.25 to 0.20 eV (20%). Relaxing in each method moved those of In and O on Cu, which have no spin, by under 0.01 eV (5%). In r²SCAN+rVV10 it lowered that of Mo in Cu, whose moment differs between methods, by 0.03 eV (19%). Randomly moved starts found no lower site in four cases.", "binding_to_the_step_eV": {"r²SCAN+rVV10": 0.3, "PBEsol": 0.24, "RPBE": 0.24}, "agreement": "The methods agree on its sign, and their range is 21% of their mean.", "energies_relative_to_that_in_the_terrace_eV": {"in the edge": {"r²SCAN+rVV10": -0.3, "PBEsol": -0.24, "RPBE": -0.24}, "in the foot": {"r²SCAN+rVV10": 0.89, "PBEsol": 0.82, "RPBE": 0.79}, "added against the step": {"r²SCAN+rVV10": 0.14, "PBEsol": 0.19, "RPBE": 0.16}, "added on the terrace": {"r²SCAN+rVV10": 0.94, "PBEsol": 1.0, "RPBE": 0.84}}, "lowest_at_the_step": {"r²SCAN+rVV10": "in the edge", "PBEsol": "in the edge", "RPBE": "in the edge"}, "check_of_the_k_mesh": "On the relaxations' mesh, which is about 1.5 times as coarse each way, PBEsol's binding changes by +32 meV (13%), and its energies relative to the terrace by up to 46 meV. The values' own mesh usually errs by much less.", "log10_of_the_ratio_of_the_best_step_site's_occupancy_to_the_best_terrace_site's": {"25 °C": {"r²SCAN+rVV10": 5.0, "PBEsol": 4.1, "RPBE": 4.1}, "200 °C": {"r²SCAN+rVV10": 3.2, "PBEsol": 2.6, "RPBE": 2.6}, "400 °C": {"r²SCAN+rVV10": 2.2, "PBEsol": 1.8, "RPBE": 1.8}}, "change_in_the_step's_energy_at_this_coverage_meV_per_ang": {"r²SCAN+rVV10": -36, "PBEsol": -30, "RPBE": -29}, "clean_step_energy_from_thicker_slabs_meV_per_ang": {"r²SCAN+rVV10": 179, "PBEsol": 168, "RPBE": 142}, "sites": [{"site": 1, "place": "in the terrace", "nearest_atoms": "6 Mo of the terrace at 2.69 to 3.09 Å and 4 Mo beneath the surface at 2.71 to 3.09 Å", "above_the_terrace's_plane_ang": -0.05, "energy_relative_to_that_in_the_terrace_eV": {"r²SCAN+rVV10": 0.0, "PBEsol": 0.0, "RPBE": 0.0}, "neighbours_from_the_guest_ang": ["Mo 0.96 2.51 -0.09", "Mo -0.89 -2.54 -0.06", "Mo -2.69 0.00 -0.06", "Mo 2.69 0.04 -0.07", "Mo 0.92 -1.27 -2.21", "Mo -0.90 1.28 -2.21", "Mo -1.75 2.46 -0.07", "Mo -1.77 -1.25 -2.16", "Mo 1.80 1.27 -2.17", "Mo 1.82 -2.50 -0.03"]}, {"site": 2, "place": "in the edge", "nearest_atoms": "2 Mo beneath the surface at 2.57 to 2.96 Å, 2 Mo of the foot at 2.63 to 2.94 Å, 2 Mo of the terrace at 2.66 to 2.98 Å and 2 Mo of the edge at 2.67 Å", "beyond_the_edge_ang": -0.11, "above_the_edge_ang": -0.2, "energy_relative_to_that_in_the_terrace_eV": {"r²SCAN+rVV10": -0.3, "PBEsol": -0.24, "RPBE": -0.24}, "change_in_the_work_function_eV": {"PBEsol": -0.01}, "neighbours_from_the_guest_ang": ["Mo 0.87 -1.20 -2.10", "Mo -0.97 1.42 -1.99", "Mo -0.95 -2.48 0.07", "Mo -2.67 -0.01 -0.01", "Mo 2.67 -0.01 -0.01", "Mo 1.73 1.39 -1.94", "Mo -1.84 -1.15 -2.02", "Mo 1.76 -2.40 0.08"]}, {"site": 3, "place": "in the foot", "nearest_atoms": "2 Mo of the edge at 2.65 to 2.92 Å, 2 Mo of the terrace at 2.68 to 2.94 Å, 5 Mo beneath the surface at 2.70 to 3.18 Å and 2 Mo of the foot at 2.70 to 2.72 Å", "beyond_the_edge_ang": 1.4, "above_the_edge_ang": -2.14, "energy_relative_to_that_in_the_terrace_eV": {"r²SCAN+rVV10": 0.89, "PBEsol": 0.82, "RPBE": 0.79}, "neighbours_from_the_guest_ang": ["Mo 1.01 -1.52 1.93", "Mo 1.03 2.47 -0.17", "Mo -2.70 -0.10 -0.08", "Mo -0.86 1.17 -2.28", "Mo 2.72 -0.10 -0.05", "Mo -0.84 -2.64 -0.11", "Mo 0.94 -1.36 -2.28", "Mo -1.69 -1.45 1.89", "Mo -1.69 2.39 -0.15", "Mo 1.84 1.16 -2.26", "Mo -1.76 -1.36 -2.28", "Mo 1.85 -2.67 -0.11"]}, {"site": 4, "place": "added against the step", "nearest_atoms": "2 Mo of the foot at 2.49 to 2.73 Å, 1 Mo of the terrace at 2.55 Å and 1 Mo of the edge at 2.58 Å", "beyond_the_edge_ang": 2.37, "above_the_edge_ang": -0.32, "energy_relative_to_that_in_the_terrace_eV": {"r²SCAN+rVV10": 0.14, "PBEsol": 0.19, "RPBE": 0.16}, "neighbours_from_the_guest_ang": ["Mo 1.02 -1.12 -1.98", "Mo -0.83 1.48 -1.91", "Mo -0.84 -2.43 0.16", "Mo -1.74 -1.04 -1.83", "Mo 1.86 -2.36 0.15", "Mo 1.86 1.44 -1.89"]}, {"site": 5, "place": "added on the terrace", "nearest_atoms": "4 Mo of the terrace at 2.42 to 2.79 Å", "above_the_terrace's_plane_ang": 1.7, "energy_relative_to_that_in_the_terrace_eV": {"r²SCAN+rVV10": 0.94, "PBEsol": 1.0, "RPBE": 0.84}, "neighbours_from_the_guest_ang": ["Mo -0.99 1.29 -1.79", "Mo 0.93 -1.38 -1.78", "Mo 1.74 1.23 -1.70", "Mo -1.78 -1.30 -1.71"]}], "clean_slab_in_PBEsol": {"work_function_eV": 4.45, "atom_of_the_terrace": {"neighbours_within_3.3_ang": 10, "filled_d_states'_centre_relative_to_the_Fermi_level_eV": -2.32}, "atom_of_the_foot": {"neighbours_within_3.3_ang": 12, "filled_d_states'_centre_relative_to_the_Fermi_level_eV": -2.53}, "atom_of_the_edge": {"neighbours_within_3.3_ang": 8, "filled_d_states'_centre_relative_to_the_Fermi_level_eV": -2.2}}, "bulk_lattices_ang": {"r²SCAN+rVV10": {"a": 3.149}, "PBEsol": {"a": 3.128}, "RPBE": {"a": 3.174}}, "run_times": ["r²SCAN+rVV10 fit of a bulk lattice, in VASP (1 atoms): 108 s on 16 vCPUs (AMD EPYC).", "PBEsol fit of a bulk lattice, in VASP (1 atoms): 34 s on 16 vCPUs (AMD EPYC).", "RPBE fit of a bulk lattice, in VASP (1 atoms): 27 s on 16 vCPUs (Intel Xeon).", "PBEsol relaxation of a slab, in VASP (23 atoms): 602 s on 16 vCPUs (AMD EPYC).", "PBEsol relaxation of a slab, in VASP, 5 runs (69 to 70 atoms): 542 to 1,490 s each on 32 vCPUs (AMD EPYC, Intel Xeon).", "PBEsol single point of a slab, in VASP, 7 runs (69 to 70 atoms): 595 to 1,593 s each on 32 vCPUs (AMD EPYC, Intel Xeon).", "r²SCAN+rVV10 single point of a slab, in VASP, 5 runs (69 to 70 atoms): 1,186 to 1,954 s each on 32 vCPUs (AMD EPYC, Intel Xeon).", "RPBE single point of a slab, in VASP, 5 runs (69 to 70 atoms): 941 to 1,947 s each on 32 vCPUs (AMD EPYC, Intel Xeon)."]}